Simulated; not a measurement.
{"formula": "CmB3O6", "space_group": "C2/c", "property": "Bader charges", "method": {"name": "r²SCAN, with Bader's analysis of the density", "program": "our DFT code", "known_error": "In our tests on over 100 crystals, our DFT code's and VASP's mean charges of an element differed by 0.01 e in the median, and by about 0.3 e at most, in perchlorates, where our DFT code's match a calculation with all the electrons."}, "notes": ["Sites are numbered by element in the order of the structure's list, and are given only where an element's atoms differ by 0.05 e or more.", "A Bader charge is not an oxidation state: in a salt it's usually smaller, and in an alloy it also counts how the atoms share the space.", "Our own script averages the atoms' charges, and gives any maximum of the density on a bond between two like atoms of a non-metal or metalloid to those atoms.", "The values leave out spin–orbit coupling.", "The remaining notes are on the crystal's structure and ground state.", "Nearly all the compounds of Cm from which the hull is built are copies of like elements' compounds, so a missing competing phase is likelier than usual.", "The gap in r²SCAN is typically 20 to 30% too narrow, by our tests.", "With spin–orbit coupling a gap in r²SCAN is usually too narrow, so it needn't be nearer the real one than the gap without.", "r²SCAN can choose the wrong magnetic order, or give one to a crystal that really has none."], "caution": "The crystal's structure or ground state is in some doubt; see the notes after the results.", "values": {"mean_charges_e": {"Cm": 2.27, "B": 2.44, "O": -1.6}, "charges_of_unlike_sites_e": {"O1": -1.63, "O2": -1.62, "O3": -1.54}, "mean_basin_volumes_Å3": {"Cm": 16.2, "B": 1.4, "O": 13.4}}, "structure": {"cell": {"a": 9.788, "b": 8.096, "c": 6.351, "beta": 126.61}, "sites": [["Cm", "4e", 0, 0.2011, 0.25], ["B", "4e", 0, 0.7791, 0.25], ["B", "8f", 0.2256, 0.4335, 0.085], ["O", "8f", 0.1019, 0.3131, 0.9929], ["O", "8f", 0.1054, 0.112, 0.7115], ["O", "8f", 0.2005, 0.411, 0.5027]], "relaxed_in": "r²SCAN", "starting_structure": "a guess, made by putting other elements into another crystal's structure, with its cell estimated from like compounds, by learned potentials and a fit to DFT's volumes"}, "ground_state": {"method": "r²SCAN", "program": "our DFT code", "energy_above_hull_meV_per_atom": 16, "magnetic_order": "antiferromagnetic"}, "notes_on_the_results": {"notes": ["The remaining notes are on the crystal's structure and ground state.", "The crystal lies 16 meV per atom above another structure of this formula, one built by analogy with a form of NdB₃O₆, in space group Pnma."]}, "run_times": {"this_property": ["Our DFT code, r²SCAN single point with Bader charges (20 atoms, 6×6×6 k-mesh, spin-polarised): 71 s on 16 vCPUs (Intel Xeon)."]}}